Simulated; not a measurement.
{"material": "Cmcm HfTe₅(010) on Immm Sr₂PdO₃(001)", "family": "metals on semiconductors and insulators", "design": {"substrate": "Sr2PdO3", "film": "HfTe5", "fit": 1}, "method": "One abrupt interface between two stoichiometric slabs in vacuum, at 0 K, with the film strained to the substrate. Indices are on the axes of each space group's standard setting. Each crystal was relaxed beforehand in r²SCAN+rVV10 in VASP. The learned potential PET-MAD ranked its faces and endings, and with D3 chose the arrangement, and but for magnetic metals and some other magnets set the film's thinning and inner displacements and each slab's far face, which DFT holds as they are. r²SCAN+rVV10 in our DFT code (PAW, 480 eV, dipole correction) relaxed up to 6 Å on each side of the interface, and the same atoms of each slab alone, for up to three pairs of endings. The values are those of the pair with the highest work of separation less the cost of its two cuts, which is the potential's less what the bare slabs gain in DFT. Band edges are those of the unstrained bulk crystals in HSE06, plus any spin–orbit shift from r²SCAN in VASP, lined up by the atoms' potentials in each slab's middle, and followed to the interface along any field there.", "check_against_measurements": {"summary": "The barriers were compared with published measurements on 249 pairs, whatever face was measured and with a pair's two barriers related by its measured gap, and were 0.45 eV off for electrons and 0.53 for holes (root mean square), with the largest misses on wide gaps. Their differences between two substrates under one metal beat predicting none, though for electrons only narrowly without the gaps of over 5 eV, but those between two metals on one substrate didn't: they were 0.44 eV off against 0.38, though 70% of those measured at 0.2 eV or more had the right sign. The works were compared with those of 62 pairs, mostly from liquid drops on ceramics or glass and then raised by 28% (the median by which the solid metals' calculated surface energies exceed their liquids' measured surface tensions), and were 0.76 J/m² too high on average, most of all on nitrides, SiC and diamond, and their differences were worse than predicting none (1.04 against 0.54 J/m²). The dipole is unchecked. Where two metals' barriers were calculated to differ by 0.65 eV or more, the measured difference was typically a third of that, so a ranking of metals is the calculation's, and may not hold in real contacts. The 25 electron barriers that were calculated at 0.6 eV or less, with 1.5 eV or more for holes, were 0.5 eV too low on average. About a fifth of the library was added after this comparison: most of its magnets, ordered alloys and semimetals, every crystal of over 24 atoms, and those with Pr, Nd or a noble gas. Eleven electron barriers with those metals, seven of them Cr's, were then 0.77 eV off, or 0.43 without Cr on BN, which was 2.2 eV too low. Three more were stopped unfinished.", "properties": {"electron barrier": {"bar": "missed, with an error in a change of substrate of 0.63 eV, against a bar of 0.40 and 1.31 for predicting no change", "least_change_taken_as_resolved": "0.65 eV"}, "hole barrier": {"bar": "missed, with an error in a change of substrate of 0.80 eV, against a bar of 0.40 and 1.71 for predicting no change", "least_change_taken_as_resolved": "0.8 eV"}}, "failed": {"a barrier's change between two metals on one substrate": "an error of 0.44 eV, against a bar of 0.40 and 0.38 for predicting no change", "work of separation": "an error in a change of 1.04 J/m², against a bar of 0.45 and 0.54 for predicting no change"}}, "known_limit": "Against measurements of liquid metals on crystals with a gap, this method's works of separation did worse than predicting no change. They are those of ideal, clean faces, and can be many times the measured ones, above all on diamond, SiC and nitrides. Our DFT code often warns that a k-mesh, which is shifted off Γ, lacks the crystal's symmetry. For 107 bulk crystals with that warning, the HSE06 gaps were within 0.1 eV of VASP's. Its effect on the slabs is untested.", "warnings": ["Nothing tests how far the two crystals would react in time, or whether this interface could be grown. Other faces, endings or oxygen contents can give very different values."], "caution": "Some of these results are doubtful; see the notes after them.", "substrate": {"formula": "Sr2PdO3", "space_group": "Immm", "lattice_lengths_A": [3.518, 3.992, 12.779], "face": "(001)", "cells_in_the_ending": 1, "outer_planes_before_relaxing": "SrO, PdO at 2.0 Å", "on_the_relaxed_bare_face": "each element's outermost atom lies at a depth of 0.0 Å for O, 0.2 Å for Sr and 2.0 Å for Pd", "hse06_gap_eV": 2.03, "r2scan_rvv10_gap_without_spin_orbit_coupling_eV": 0.57, "spin_orbit_coupling_included": true, "bare_ionisation_energy_eV": 3.9, "bare_electron_affinity_eV": 1.87}, "film": {"formula": "HfTe5", "space_group": "Cmcm", "lattice_lengths_A": [3.994, 14.745, 13.71], "face": "(010)", "cells_in_the_ending": 1, "outer_planes_before_relaxing": "Te₂, HfTe at 1.5 Å, Te₂ at 2.1 Å", "on_the_relaxed_bare_face": "each element's outermost atom lies at a depth of 0.0 Å for Te and 1.7 Å for Hf", "note": "The lattice lengths are the unstrained crystal's, and the bare levels the strained film's.", "bare_work_function_eV": 4.59}, "fit": "1 cell of HfTe₅(010) on 4 of Sr₂PdO₃(001), with [100] along [010], in 56.2 Å² and 120 atoms; the film is strained by +2.6% and −0.1% in the plane and −0.4% along its normal", "values": {"electron_barrier_eV": 1.1, "hole_barrier_eV": 0.93, "work_of_separation_J_per_m2": 0.33, "shortest_distance_across_A": 3.2, "interface_dipole_eV": 1.62}, "standard_errors": {"electron_barrier_eV": 0.2, "hole_barrier_eV": 0.2, "interface_dipole_eV": 0.2}, "definitions": {"electron_barrier_eV": "The substrate's conduction edge less the Fermi level.", "hole_barrier_eV": "The Fermi level less the substrate's valence edge.", "work_of_separation_J_per_m2": "The energy to part the interface into two relaxed slabs, with the film still strained.", "shortest_distance_across_A": "The shortest distance between an atom of the substrate and one of the film.", "interface_dipole_eV": "How far joining raises the film's levels against the substrate's, from where a common vacuum level puts them.", "standard_errors": "Rough allowances for tied endings, a field in a slab, charge in r²SCAN's bands or a semimetal's gap on the k-mesh. They aren't statistical, and leave out the method's own error."}, "search": ["the learned potential PET-MAD, with D3's dispersion, relaxed 32 placings, and has a work of separation of 0.44 J/m² for this one", "Sr₂PdO₃ ends, before relaxing and in one cell of its face, in SrO, PdO at 2.0 Å", "HfTe₅ ends, before relaxing and in one cell of its face, in Te₂, HfTe at 1.5 Å, Te₂ at 2.1 Å"], "other_endings": [], "bonding": "shortest distance across 3.20 Å (Te–O, the film's atom first); contacts within 1.17 times their covalent radii and 0.7 Å of both atoms' shortest: Te–Sr 7.1 per nm² at 3.58–3.67 Å", "structure": {"cell_A": [[0.0, 3.992, 0.0], [-14.073, 0.0, 0.0], [0.0, 0.0, 51.84]], "symbols": "O Sr Pd O Sr O O Sr Pd O Sr O O Sr Pd O Sr O O Sr Pd O Sr O O Sr Pd O Sr O O Sr Pd O Sr O O Sr Pd O Sr O O Sr Pd O Sr O O Sr Pd O Sr O O Sr Pd O Sr O O Sr Pd O Sr O O Sr Pd O Sr O O Sr Pd O Sr O O Sr Pd O Sr O O Sr Pd O Sr O O Sr Pd O Sr O Te Te Te Hf Te Te Te Te Hf Te Te Te Te Te Te Hf Te Te Te Te Hf Te Te Te", "substrate_atoms": 96, "positions_from_the_learned_potential_A": [[-8.79, 2.0, 6.78], [-7.04, 3.99, 6.92], [-8.79, 1.99, 8.81], [-8.8, 3.99, 8.73], [-10.56, 3.99, 10.68], [-8.79, 1.99, 10.86], [-10.56, 3.99, 13.14], [-8.8, 2.0, 13.31], [-10.56, 3.99, 15.19], [-10.56, 2.0, 15.19], [-8.8, 2.0, 17.07], [-10.56, 3.99, 17.24], [-8.8, 2.0, 19.53], [-7.04, 0.0, 19.7], [-8.8, 2.0, 21.58], [-8.8, 3.99, 21.58], [-10.56, 3.99, 23.46], [-8.8, 2.0, 23.63], [-10.57, 0.0, 25.86], [-8.77, 1.99, 26.09], [-10.58, 3.99, 27.9], [-10.46, 2.0, 28.01], [-8.78, 1.98, 29.89], [-7.04, 3.99, 29.98], [-5.28, 2.0, 6.78], [-3.52, 3.99, 6.92], [-5.28, 1.99, 8.81], [-5.28, 3.99, 8.73], [-7.04, 3.99, 10.68], [-5.28, 1.99, 10.86], [-7.04, 3.99, 13.14], [-5.28, 2.0, 13.31], [-7.04, 3.99, 15.19], [-7.04, 2.0, 15.19], [-5.28, 2.0, 17.07], [-7.04, 3.99, 17.24], [-5.28, 2.0, 19.53], [-3.52, 0.0, 19.7], [-5.28, 2.0, 21.58], [-5.28, 3.99, 21.58], [-7.04, 3.99, 23.46], [-5.28, 2.0, 23.63], [-7.04, 0.0, 25.92], [-5.25, 2.0, 26.12], [-7.05, 3.99, 27.97], [-6.91, 2.0, 28.05], [-5.25, 2.02, 29.97], [-3.54, 0.0, 30.01], [-1.76, 2.0, 6.78], [-0.0, 3.99, 6.92], [-1.76, 1.99, 8.81], [-1.77, 3.99, 8.73], [-3.52, 3.99, 10.68], [-1.76, 1.99, 10.86], [-3.52, 3.99, 13.14], [-1.76, 2.0, 13.31], [-3.52, 3.99, 15.19], [-3.52, 2.0, 15.19], [-1.76, 2.0, 17.07], [-3.52, 3.99, 17.24], [-1.76, 2.0, 19.53], [-0.0, 0.0, 19.7], [-1.76, 2.0, 21.58], [-1.76, 3.99, 21.58], [-3.52, 3.99, 23.46], [-1.76, 2.0, 23.63], [-3.53, 0.0, 25.93], [-1.75, 1.99, 26.11], [-3.55, 0.0, 27.99], [-3.42, 2.0, 28.08], [-1.75, 1.99, 29.97], [-0.06, 0.0, 29.98], [-12.31, 2.0, 6.78], [-10.56, 3.99, 6.92], [-12.31, 1.99, 8.81], [-12.32, 3.99, 8.73], [-0.0, 3.99, 10.68], [-12.31, 1.99, 10.86], [-14.07, 3.99, 13.14], [-12.31, 2.0, 13.31], [-14.07, 3.99, 15.19], [-14.07, 2.0, 15.19], [-12.31, 2.0, 17.07], [-14.07, 3.99, 17.24], [-12.31, 2.0, 19.53], [-10.56, 0.0, 19.7], [-12.31, 2.0, 21.58], [-12.31, 3.99, 21.58], [-14.07, 3.99, 23.46], [-12.31, 2.0, 23.63], [-0.02, 3.99, 25.91], [-12.31, 1.99, 26.09], [-0.07, 3.99, 27.97], [-13.98, 2.0, 28.02], [-12.3, 1.99, 29.88], [-10.58, 0.0, 29.89], [-5.02, 3.91, 45.06], [-2.27, 3.91, 45.06], [-10.71, 1.9, 43.76], [-3.64, 1.91, 43.36], [-13.3, 3.91, 43.05], [-8.04, 3.91, 43.04], [-1.02, 1.91, 41.86], [-6.25, 1.92, 41.87], [-10.68, 3.9, 41.58], [-3.68, 3.91, 41.19], [-9.31, 1.91, 39.88], [-12.06, 1.9, 39.89], [-5.02, 1.9, 37.76], [-2.27, 1.91, 37.77], [-10.75, 3.9, 36.67], [-3.65, 3.9, 36.06], [-13.32, 1.92, 35.9], [-8.04, 1.9, 35.94], [-1.01, 3.91, 34.62], [-6.29, 3.91, 34.65], [-10.67, 1.91, 34.54], [-3.72, 1.9, 33.83], [-9.27, 3.9, 32.88], [-12.05, 3.91, 32.86]], "relaxed_positions_A": [[-8.79, 2.0, 6.78], [-7.04, 3.99, 6.92], [-8.79, 1.99, 8.81], [-8.8, 3.99, 8.73], [-10.56, 3.99, 10.68], [-8.79, 1.99, 10.86], [-10.56, 3.99, 13.14], [-8.8, 2.0, 13.31], [-10.56, 3.99, 15.19], [-10.56, 2.0, 15.19], [-8.8, 2.0, 17.07], [-10.56, 3.99, 17.24], [-8.8, 2.0, 19.53], [-7.04, 0.0, 19.7], [-8.8, 2.0, 21.58], [-8.8, 3.99, 21.58], [-10.56, 3.99, 23.46], [-8.8, 2.0, 23.63], [-10.57, -0.0, 25.88], [-8.77, 1.99, 26.08], [-10.6, 3.99, 27.93], [-10.45, 1.99, 27.99], [-8.77, 1.99, 29.85], [-7.06, 3.99, 29.99], [-5.28, 2.0, 6.78], [-3.52, 3.99, 6.92], [-5.28, 1.99, 8.81], [-5.28, 3.99, 8.73], [-7.04, 3.99, 10.68], [-5.28, 1.99, 10.86], [-7.04, 3.99, 13.14], [-5.28, 2.0, 13.31], [-7.04, 3.99, 15.19], [-7.04, 2.0, 15.19], [-5.28, 2.0, 17.07], [-7.04, 3.99, 17.24], [-5.28, 2.0, 19.53], [-3.52, 0.0, 19.7], [-5.28, 2.0, 21.58], [-5.28, 3.99, 21.58], [-7.04, 3.99, 23.46], [-5.28, 2.0, 23.63], [-7.05, -0.0, 25.91], [-5.25, 2.0, 26.1], [-7.07, 3.99, 27.97], [-6.9, 1.99, 28.03], [-5.26, 1.99, 29.94], [-3.56, -0.0, 30.02], [-1.76, 2.0, 6.78], [-0.0, 3.99, 6.92], [-1.76, 1.99, 8.81], [-1.77, 3.99, 8.73], [-3.52, 3.99, 10.68], [-1.76, 1.99, 10.86], [-3.52, 3.99, 13.14], [-1.76, 2.0, 13.31], [-3.52, 3.99, 15.19], [-3.52, 2.0, 15.19], [-1.76, 2.0, 17.07], [-3.52, 3.99, 17.24], [-1.76, 2.0, 19.53], [0.0, 0.0, 19.7], [-1.76, 2.0, 21.58], [-1.76, 3.99, 21.58], [-3.52, 3.99, 23.46], [-1.76, 2.0, 23.63], [-3.54, -0.0, 25.92], [-1.75, 2.0, 26.1], [-3.57, -0.0, 27.99], [-3.39, 2.0, 28.04], [-1.76, 2.0, 29.93], [-0.06, -0.0, 29.99], [-12.31, 2.0, 6.78], [-10.56, 3.99, 6.92], [-12.31, 1.99, 8.81], [-12.32, 3.99, 8.73], [-0.0, 3.99, 10.68], [-12.31, 1.99, 10.86], [-14.07, 3.99, 13.14], [-12.31, 2.0, 13.31], [-14.07, 3.99, 15.19], [-14.07, 2.0, 15.19], [-12.31, 2.0, 17.07], [-14.07, 3.99, 17.24], [-12.31, 2.0, 19.53], [-10.56, 0.0, 19.7], [-12.31, 2.0, 21.58], [-12.31, 3.99, 21.58], [-14.07, 3.99, 23.46], [-12.31, 2.0, 23.63], [-0.02, 3.99, 25.91], [-12.3, 1.99, 26.08], [-0.07, 3.99, 27.97], [-13.98, 1.99, 28.0], [-12.31, 1.99, 29.84], [-10.6, -0.0, 29.93], [-5.02, 3.93, 45.13], [-2.27, 3.93, 45.14], [-10.71, 1.92, 43.83], [-3.64, 1.93, 43.44], [-13.3, 3.93, 43.12], [-8.04, 3.93, 43.11], [-1.02, 1.93, 41.94], [-6.25, 1.94, 41.94], [-10.68, 3.92, 41.65], [-3.68, 3.93, 41.27], [-9.3, 1.93, 39.96], [-12.05, 1.92, 39.96], [-5.02, 1.92, 37.83], [-2.27, 1.93, 37.84], [-10.68, 3.92, 36.65], [-3.64, 3.92, 36.15], [-13.29, 1.94, 35.93], [-8.06, 1.91, 35.94], [-1.03, 3.91, 34.68], [-6.25, 3.93, 34.69], [-10.67, 1.93, 34.5], [-3.65, 1.93, 33.93], [-9.28, 3.93, 32.84], [-12.06, 3.93, 32.83]], "largest_force_eV_per_A": 0.043}, "notes_on_the_results": {"warnings": ["The Fermi level has reached r²SCAN's own valence band, whose carriers hold it back, so the barriers are less sure. The edges are read just behind the relaxed atoms.", "HfTe₅ has few states at its Fermi level, which its faces, strain or doping can therefore move, and it's calculated without spin–orbit coupling. On this k-mesh its slab shows a gap of 0.17 eV, within which that level is unsure, and the standard errors allow half of it."]}, "run_times": ["structure search with the learned potential PET-MAD and D3 (120 atoms): 222 s on 16 vCPUs (AMD EPYC).", "r²SCAN+rVV10 potentials and edges of a bulk crystal in our DFT code (6 atoms): 5 s on 16 vCPUs (AMD EPYC).", "HSE06 band edges of a bulk crystal in our DFT code (6 atoms): 12 s on 16 vCPUs (AMD EPYC).", "r²SCAN+rVV10 relaxation of a slab in our DFT code, 3 runs (24 to 120 atoms): 60 to 594 s each on 16 vCPUs (AMD EPYC).", "r²SCAN+rVV10 single point of a slab in our DFT code, 2 runs (96 to 120 atoms): 407 to 773 s each on 60 vCPUs (AMD EPYC, Intel Xeon).", "r²SCAN+rVV10 single point of a slab in our DFT code (24 atoms): 63 s on 16 vCPUs (AMD EPYC)."]}